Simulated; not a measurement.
{"material": "Fddd Ag₂SeO₄(011) on P-4m2 AlGaAs₂(100) [zincblende (110)]", "family": "junctions of semiconductors and insulators", "design": {"substrate": "AlGaAs2", "film": "Ag2SeO4", "fit": 1}, "method": "One abrupt interface between two stoichiometric slabs in vacuum, at 0 K, with the film strained to the substrate. Indices are on the axes of each space group's standard setting. Each crystal was relaxed beforehand in r²SCAN+rVV10 in VASP. The learned potential PET-MAD ranked its faces and endings, and with D3 chose the arrangement, and but for magnetic metals and some other magnets set the film's thinning and inner displacements and each slab's far face, which DFT holds as they are. r²SCAN+rVV10 in our DFT code (PAW, 480 eV, dipole correction) relaxed up to 6 Å on each side of the interface, and the same atoms of each slab alone, for up to three pairs of endings. The values are those of the pair with the highest work of separation less the cost of its two cuts, which is the potential's less what the bare slabs gain in DFT. Band edges are those of the unstrained bulk crystals in HSE06, plus any spin–orbit shift from r²SCAN in VASP, lined up by the atoms' potentials in each slab's middle, and followed to the interface along any field there.", "check_against_measurements": {"summary": "The valence offsets were compared with published measurements on 103 pairs, whatever face was measured, and the conduction offsets on 40, many of them derived from measured gaps. They were 0.91 and 0.93 eV off (root mean square). Half of the valence offsets were within 0.38 eV, but 19 missed by over 1 eV, and the worst by 3.9 eV. Sorted afterwards, those with a face that is said to be made neutral by a partly filled plane, or with a warning of a field, did no better than predicting no change, and those with a gap of over 6 eV were about 1.2 eV off. The work and the dipole are unchecked. About a fifth of the library was added after this comparison: most of its magnets, ordered alloys and semimetals, every crystal of over 24 atoms, and those with Pr, Nd or a noble gas.", "properties": {"valence offset": {"bar": "missed, with a mean error in a change of 0.92 eV, against a bar of 0.35 and 1.76 for predicting no change", "least_change_taken_as_resolved": "0.95 eV"}, "conduction offset": {"bar": "missed, with a mean error in a change of 0.70 eV, against a bar of 0.35 and 1.42 for predicting no change", "least_change_taken_as_resolved": "0.95 eV"}}}, "known_limit": "Our DFT code often warns that a k-mesh, which is shifted off Γ, lacks the crystal's symmetry. For 107 bulk crystals with that warning, the HSE06 gaps were within 0.1 eV of VASP's. Its effect on the slabs is untested.", "warnings": ["Under this face, AlGaAs₂'s ordered cell has planes with unlike shares of Ga and Al, where a random alloy's are alike. So its bare levels and the values belong to this ordering and ending, and needn't be the alloy's.", "AlGaAs₂ is a small ordered cell, which stands for a crystal whose mixed atoms are usually disordered. Its gap and band edges may differ from a random one's by a few tenths of an eV.", "Nothing tests how far the two crystals would react in time, or whether this interface could be grown. Other faces, endings or oxygen contents can give very different values."], "caution": "Some of these results are doubtful; see the notes after them.", "substrate": {"formula": "AlGaAs2", "space_group": "P-4m2", "lattice_lengths_A": [3.996, 3.996, 5.672], "face": "(100)", "cells_in_the_ending": 1, "outer_planes_before_relaxing": "AlAs, GaAs at 2.0 Å", "on_the_relaxed_bare_face": "each element's outermost atom lies at a depth of 0.0 Å for As, 0.7 Å for Al and 2.2 Å for Ga", "hse06_gap_eV": 1.75, "r2scan_rvv10_gap_without_spin_orbit_coupling_eV": 1.46, "spin_orbit_coupling_included": true, "bare_ionisation_energy_eV": 5.42, "bare_electron_affinity_eV": 3.67}, "film": {"formula": "Ag2SeO4", "space_group": "Fddd", "lattice_lengths_A": [5.957, 10.39, 12.924], "face": "(011)", "cells_in_the_ending": 1, "outer_planes_before_relaxing": "Ag₂O₂, Se₂O₂ at 1.4 Å, O₂ at 1.7 Å, Ag₂O₂ at 2.9 Å", "on_the_relaxed_bare_face": "each element's outermost atom lies at a depth of 0.0 Å for O, 0.4 Å for Ag and 1.4 Å for Se", "note": "The lattice lengths are the unstrained crystal's, and the bare levels the strained film's.", "hse06_gap_eV": 2.03, "r2scan_rvv10_gap_without_spin_orbit_coupling_eV": 0.72, "spin_orbit_coupling_included": true, "bare_ionisation_energy_eV": 6.95, "bare_electron_affinity_eV": 4.91}, "fit": "1 cell of Ag₂SeO₄(011) on 2 of AlGaAs₂(100), with [100] along [001], in 45.3 Å² and 132 atoms; the film is strained by −3.6% and −4.8% in the plane and +6.9% along its normal", "values": {"valence_offset_eV": -1.91, "conduction_offset_eV": -1.63, "work_of_separation_J_per_m2": 1.62, "shortest_distance_across_A": 1.81, "interface_dipole_eV": -0.38, "alignment": "staggered (type II), with the lower conduction edge in Ag₂SeO₄ and the higher valence edge in AlGaAs₂"}, "standard_errors": {"valence_offset_eV": 0.2, "conduction_offset_eV": 0.2, "interface_dipole_eV": 0.2}, "definitions": {"valence_offset_eV": "The film's valence edge less the substrate's.", "conduction_offset_eV": "The film's conduction edge less the substrate's.", "work_of_separation_J_per_m2": "The energy to part the interface into two relaxed slabs, with the film still strained.", "shortest_distance_across_A": "The shortest distance between an atom of the substrate and one of the film.", "interface_dipole_eV": "How far joining raises the film's levels against the substrate's, from where a common vacuum level puts them.", "standard_errors": "Rough allowances for tied endings, a field in a slab, charge in r²SCAN's bands or a semimetal's gap on the k-mesh. They aren't statistical, and leave out the method's own error."}, "search": ["the learned potential PET-MAD, with D3's dispersion, relaxed 32 placings of 2 pairs of endings, and has a work of separation of 1.68 J/m² for this one", "AlGaAs₂ ends, before relaxing and in one cell of its face, in AlAs, GaAs at 2.0 Å", "Ag₂SeO₄ ends, before relaxing and in one cell of its face, in Ag₂O₂, Se₂O₂ at 1.4 Å, O₂ at 1.7 Å, Ag₂O₂ at 2.9 Å", "AlGaAs₂'s indices are on its ordered cell's axes, and its (100) is the (110) face of its parent zincblende"], "other_endings": ["in the same DFT with AlGaAs₂ ending in GaAs, AlAs at 2.0 Å, which ranks 0.47 J/m² behind: valence offset −1.80 eV, conduction offset −1.52 eV, dipole −0.36 eV and work of separation 1.15 J/m², with a bare ionisation energy of 5.51 eV for AlGaAs₂ and O–Ga nearest across (its joined cell's furthest atom, of Ag, moved 2.16 Å; less sure, for charge in r²SCAN's own bands and a rearranged joined cell)"], "bonding": "shortest distance across 1.81 Å (O–Al, the film's atom first); contacts within 1.17 times their covalent radii and 0.7 Å of both atoms' shortest: O–Al 4.4 per nm² at 1.81–1.90 Å, Ag–As 4.4 per nm² at 2.44 Å", "structure": {"cell_A": [[0.0, 5.672, 0.0], [-7.992, 0.0, 0.0], [0.0, 0.0, 64.0]], "symbols": "Ga As Al As Ga As Al As Ga As Al As Ga As Al As Ga As Al As Ga As Al As Ga As Al As Ga As Al As Ga As Al As Ga As Al As Ga As Al As Ga As Al As Ag Ag O O O O Se Se O O O O Ag Ag Ag Ag O O O O Se Se O O O O Ag Ag Ag Ag O O O O Se Se O O O O Ag Ag Ag Ag O O O O Se Se O O O O Ag Ag Ag Ag O O O O Se Se O O O O Ag Ag Ag Ag O O O O Se Se O O O O Ag Ag", "substrate_atoms": 48, "positions_from_the_learned_potential_A": [[-4.0, 5.25, 8.33], [-2.0, 4.08, 7.64], [-2.0, 2.85, 9.77], [-4.0, 1.43, 9.89], [-3.99, 5.65, 11.89], [-2.0, 4.22, 11.84], [-2.0, 2.84, 13.87], [-4.0, 1.42, 13.87], [-4.0, 0.0, 15.86], [-2.0, 4.25, 15.86], [-2.0, 2.84, 17.86], [-4.0, 1.42, 17.86], [-4.0, 0.0, 19.86], [-2.0, 4.25, 19.86], [-2.0, 2.84, 21.86], [-4.0, 1.42, 21.86], [-4.0, 0.0, 23.86], [-2.0, 4.25, 23.86], [-1.99, 2.85, 25.89], [-4.0, 1.44, 25.81], [-4.01, 5.67, 27.79], [-1.99, 4.28, 27.88], [-2.0, 2.79, 29.85], [-3.96, 1.4, 29.73], [-0.0, 5.25, 8.33], [-6.0, 4.08, 7.64], [-5.99, 2.85, 9.77], [-0.0, 1.43, 9.89], [-7.99, 5.65, 11.89], [-5.99, 4.22, 11.84], [-5.99, 2.84, 13.87], [0.0, 1.42, 13.87], [0.0, 0.0, 15.86], [-5.99, 4.25, 15.86], [-5.99, 2.84, 17.86], [0.0, 1.42, 17.86], [0.0, 0.0, 19.86], [-5.99, 4.25, 19.86], [-5.99, 2.84, 21.86], [0.0, 1.42, 21.86], [0.0, 0.0, 23.86], [-5.99, 4.25, 23.86], [-6.0, 2.85, 25.89], [-7.99, 1.43, 25.81], [-7.97, 0.02, 27.81], [-5.99, 4.24, 27.92], [-5.96, 2.73, 29.92], [-7.99, 1.47, 29.73], [-1.34, 2.79, 55.92], [-5.34, 3.94, 55.91], [-2.13, 0.86, 56.36], [-6.15, 0.21, 56.35], [-4.62, 2.06, 55.1], [-0.62, 4.67, 55.1], [-1.99, 5.62, 55.0], [-5.99, 1.11, 54.99], [-3.29, 4.62, 54.84], [-7.29, 2.11, 54.81], [-5.87, 0.21, 53.59], [-1.87, 0.85, 53.6], [-7.27, 3.93, 53.22], [-3.27, 2.8, 53.25], [-3.91, 5.61, 52.3], [-7.93, 1.1, 52.28], [-5.31, 3.63, 51.93], [-1.36, 3.1, 51.92], [-7.86, 4.93, 50.71], [-3.89, 1.73, 50.72], [-5.23, 2.69, 50.57], [-1.24, 4.03, 50.56], [-6.61, 1.79, 50.42], [-2.59, 5.0, 50.41], [-1.13, 3.13, 49.16], [-5.13, 3.57, 49.16], [-2.45, 1.17, 48.9], [-6.43, 5.58, 48.92], [-7.17, 2.72, 47.89], [-3.19, 3.97, 47.88], [-0.5, 0.75, 47.64], [-4.49, 0.31, 47.64], [-3.0, 2.09, 46.38], [-7.02, 4.57, 46.39], [-0.38, 5.52, 46.24], [-4.38, 1.2, 46.23], [-1.76, 4.63, 46.09], [-5.72, 2.16, 46.08], [-4.26, 0.3, 44.83], [-0.27, 0.74, 44.83], [-5.59, 4.0, 44.57], [-1.57, 2.75, 44.59], [-2.31, 5.56, 43.57], [-6.33, 1.14, 43.55], [-3.64, 3.59, 43.31], [-7.63, 3.15, 43.31], [-6.14, 4.93, 42.05], [-2.17, 1.73, 42.06], [-3.52, 2.69, 41.91], [-7.52, 4.03, 41.9], [-4.89, 1.79, 41.76], [-0.87, 5.0, 41.75], [-7.4, 3.13, 40.5], [-3.41, 3.57, 40.5], [-0.73, 1.17, 40.24], [-4.71, 5.58, 40.26], [-5.45, 2.72, 39.24], [-1.47, 3.97, 39.22], [-6.78, 0.75, 38.98], [-2.77, 0.31, 38.98], [-1.29, 2.09, 37.72], [-5.31, 4.57, 37.73], [-6.65, 5.52, 37.58], [-2.66, 1.2, 37.57], [-0.04, 4.63, 37.43], [-4.01, 2.16, 37.42], [-2.61, 0.25, 36.19], [-6.57, 0.81, 36.22], [-3.97, 3.91, 35.84], [-7.99, 2.84, 35.83], [-0.63, 0.08, 35.01], [-4.66, 1.15, 35.0], [-2.06, 3.85, 34.28], [-6.38, 2.62, 34.06], [-4.75, 4.73, 33.57], [-0.97, 1.63, 33.16], [-2.19, 2.72, 33.09], [-6.14, 3.94, 33.11], [-3.67, 2.01, 33.09], [-7.44, 4.93, 33.19], [-5.9, 3.63, 31.48], [-2.07, 3.56, 31.55], [-0.81, 5.52, 31.36], [-3.82, 5.59, 31.65]], "relaxed_positions_A": [[-4.0, 5.25, 8.33], [-2.0, 4.08, 7.64], [-2.0, 2.85, 9.77], [-4.0, 1.43, 9.89], [-3.99, 5.65, 11.89], [-2.0, 4.22, 11.84], [-2.0, 2.84, 13.87], [-4.0, 1.42, 13.87], [-4.0, 0.0, 15.86], [-2.0, 4.25, 15.86], [-2.0, 2.84, 17.86], [-4.0, 1.42, 17.86], [-4.0, 0.0, 19.86], [-2.0, 4.25, 19.86], [-2.0, 2.84, 21.86], [-4.0, 1.42, 21.86], [-4.0, 0.0, 23.86], [-2.0, 4.25, 23.86], [-2.0, 2.85, 25.89], [-4.0, 1.44, 25.82], [-4.01, 5.69, 27.8], [-2.0, 4.3, 27.9], [-2.0, 2.79, 29.85], [-3.97, 1.41, 29.76], [-0.0, 5.25, 8.33], [-6.0, 4.08, 7.64], [-5.99, 2.85, 9.77], [-0.0, 1.43, 9.89], [-7.99, 5.65, 11.89], [-5.99, 4.22, 11.84], [-5.99, 2.84, 13.87], [0.0, 1.42, 13.87], [0.0, 0.0, 15.86], [-5.99, 4.25, 15.86], [-5.99, 2.84, 17.86], [0.0, 1.42, 17.86], [0.0, 0.0, 19.86], [-5.99, 4.25, 19.86], [-5.99, 2.84, 21.86], [0.0, 1.42, 21.86], [0.0, 0.0, 23.86], [-5.99, 4.25, 23.86], [-6.0, 2.86, 25.89], [-7.99, 1.44, 25.82], [-7.98, 0.04, 27.82], [-6.0, 4.26, 27.93], [-5.96, 2.76, 29.91], [-7.99, 1.47, 29.77], [-1.35, 2.79, 55.91], [-5.36, 3.93, 55.9], [-2.15, 0.85, 56.35], [-6.16, 0.2, 56.34], [-4.64, 2.05, 55.09], [-0.63, 4.67, 55.09], [-2.0, 5.61, 54.99], [-6.01, 1.1, 54.98], [-3.31, 4.61, 54.83], [-7.31, 2.1, 54.8], [-5.88, 0.2, 53.58], [-1.89, 0.84, 53.59], [-7.28, 3.92, 53.21], [-3.29, 2.8, 53.24], [-3.93, 5.6, 52.29], [-7.95, 1.09, 52.26], [-5.33, 3.63, 51.92], [-1.37, 3.09, 51.91], [-7.87, 4.92, 50.69], [-3.9, 1.72, 50.71], [-5.25, 2.68, 50.56], [-1.26, 4.03, 50.55], [-6.63, 1.78, 50.41], [-2.6, 4.99, 50.4], [-1.14, 3.12, 49.15], [-5.14, 3.57, 49.15], [-2.46, 1.16, 48.89], [-6.44, 5.58, 48.91], [-7.18, 2.71, 47.88], [-3.2, 3.96, 47.86], [-0.52, 0.75, 47.62], [-4.51, 0.3, 47.63], [-3.02, 2.08, 46.37], [-7.04, 4.56, 46.38], [-0.39, 5.52, 46.23], [-4.4, 1.19, 46.22], [-1.77, 4.62, 46.08], [-5.74, 2.15, 46.07], [-4.28, 0.29, 44.82], [-0.29, 0.73, 44.82], [-5.6, 3.99, 44.56], [-1.59, 2.74, 44.58], [-2.33, 5.55, 43.55], [-6.34, 1.13, 43.54], [-3.65, 3.58, 43.3], [-7.64, 3.14, 43.3], [-6.16, 4.92, 42.04], [-2.19, 1.72, 42.05], [-3.53, 2.68, 41.9], [-7.53, 4.03, 41.89], [-4.91, 1.78, 41.75], [-0.88, 4.99, 41.74], [-7.42, 3.12, 40.49], [-3.42, 3.57, 40.49], [-0.75, 1.16, 40.23], [-4.73, 5.58, 40.25], [-5.46, 2.71, 39.23], [-1.49, 3.96, 39.21], [-6.79, 0.75, 38.97], [-2.79, 0.3, 38.97], [-1.3, 2.08, 37.71], [-5.32, 4.56, 37.72], [-6.67, 5.52, 37.57], [-2.68, 1.19, 37.56], [-0.05, 4.62, 37.42], [-4.02, 2.15, 37.41], [-2.62, 0.24, 36.2], [-6.58, 0.81, 36.23], [-3.99, 3.88, 35.8], [-8.01, 2.86, 35.77], [-0.65, 0.09, 34.98], [-4.69, 1.1, 34.96], [-2.05, 3.8, 34.31], [-6.38, 2.57, 34.03], [-4.75, 4.69, 33.61], [-0.96, 1.61, 33.19], [-2.19, 2.68, 33.11], [-6.13, 3.91, 33.12], [-3.66, 1.97, 33.13], [-7.43, 4.9, 33.22], [-5.87, 3.64, 31.49], [-2.07, 3.54, 31.6], [-0.79, 5.48, 31.37], [-3.78, 5.52, 31.62]], "largest_force_eV_per_A": 0.013}, "notes_on_the_results": {"warnings": ["In r²SCAN's narrower gaps the two crystals' bands overlap, so charge that passes between them may make the offsets too small.", "The joined cell has rearranged, moving an atom of Ag in Ag₂SeO₄ by 2.2 Å, and another search could end elsewhere."]}, "run_times": ["structure search with the learned potential PET-MAD and D3 (132 atoms): 480 s on 16 vCPUs (AMD EPYC).", "r²SCAN+rVV10 potentials and edges of a bulk crystal in our DFT code, 2 runs (4 to 14 atoms): 7 s each on 16 vCPUs (AMD EPYC, Intel Xeon).", "HSE06 band edges of a bulk crystal in our DFT code, 2 runs (4 to 14 atoms): 9 to 20 s each on 16 vCPUs (AMD EPYC).", "r²SCAN+rVV10 relaxation of a slab in our DFT code, 5 runs (48 to 132 atoms): 25 to 338 s each on 16 vCPUs (AMD EPYC).", "r²SCAN+rVV10 single point of a slab in our DFT code, 5 runs (48 to 132 atoms): 72 to 295 s each on 16 vCPUs (AMD EPYC, Intel Xeon)."]}